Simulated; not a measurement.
{"material": "F-43m CdS(110) on Fd-3m CoCr₂O₄(110)", "family": "junctions of semiconductors and insulators", "design": {"substrate": "CoCr2O4", "film": "CdS F-43m", "fit": 1}, "method": "One abrupt interface between two stoichiometric slabs in vacuum, at 0 K, with the film strained to the substrate. Indices are on the axes of each space group's standard setting. Each crystal was relaxed beforehand in r²SCAN+rVV10 in VASP. The learned potential PET-MAD ranked its faces and endings, and with D3 chose the arrangement, and but for magnetic metals and some other magnets set the film's thinning and inner displacements and each slab's far face, which DFT holds as they are. r²SCAN+rVV10 in our DFT code (PAW, 480 eV, dipole correction) relaxed up to 6 Å on each side of the interface, and the same atoms of each slab alone, for up to three pairs of endings. The values are those of the pair with the highest work of separation less the cost of its two cuts, which is the potential's less what the bare slabs gain in DFT. Band edges are those of the unstrained bulk crystals in HSE06, plus any spin–orbit shift from r²SCAN in VASP, lined up by the atoms' potentials in each slab's middle, and followed to the interface along any field there.", "check_against_measurements": {"summary": "The valence offsets were compared with published measurements on 103 pairs, whatever face was measured, and the conduction offsets on 40, many of them derived from measured gaps. They were 0.91 and 0.93 eV off (root mean square). Half of the valence offsets were within 0.38 eV, but 19 missed by over 1 eV, and the worst by 3.9 eV. Sorted afterwards, those with a face that is said to be made neutral by a partly filled plane, or with a warning of a field, did no better than predicting no change, and those with a gap of over 6 eV were about 1.2 eV off. The work and the dipole are unchecked. About a fifth of the library was added after this comparison: most of its magnets, ordered alloys and semimetals, every crystal of over 24 atoms, and those with Pr, Nd or a noble gas.", "properties": {"valence offset": {"bar": "missed, with a mean error in a change of 0.92 eV, against a bar of 0.35 and 1.76 for predicting no change", "least_change_taken_as_resolved": "0.95 eV"}, "conduction offset": {"bar": "missed, with a mean error in a change of 0.70 eV, against a bar of 0.35 and 1.42 for predicting no change", "least_change_taken_as_resolved": "0.95 eV"}}}, "known_limit": "Our DFT code often warns that a k-mesh, which is shifted off Γ, lacks the crystal's symmetry. For 107 bulk crystals with that warning, the HSE06 gaps were within 0.1 eV of VASP's. Its effect on the slabs is untested.", "warnings": ["HSE06 can miss a magnet's gap by over 1 eV. It makes those of iron(III)'s and chromium(III)'s oxides too wide, and those of manganese(II)'s compounds too narrow.", "Nothing tests how far the two crystals would react in time, or whether this interface could be grown. Other faces, endings or oxygen contents can give very different values."], "caution": "Some of these results are doubtful; see the notes after them.", "substrate": {"formula": "CoCr2O4", "space_group": "Fd-3m", "lattice_lengths_A": [8.302, 8.302, 8.302], "face": "(110)", "cells_in_the_ending": 1, "outer_planes_before_relaxing": "CrO₂, Co₂Cr₂O₄ at 1.6 Å, Cr₂O₄ at 3.1 Å (the cut goes through a plane of Cr₂O₄, and leaves it partly filled, with CrO₂)", "on_the_relaxed_bare_face": "each element's outermost atom lies at a depth of 0.0 Å for O, 0.2 Å for Cr and 1.4 Å for Co", "hse06_gap_eV": 3.85, "r2scan_rvv10_gap_without_spin_orbit_coupling_eV": 1.65, "spin_orbit_coupling_included": false, "bare_ionisation_energy_eV": 6.66, "bare_electron_affinity_eV": 2.81}, "film": {"formula": "CdS", "space_group": "F-43m", "lattice_lengths_A": [5.862, 5.862, 5.862], "face": "(110)", "cells_in_the_ending": 1, "outer_planes_before_relaxing": "CdS, CdS at 2.1 Å", "on_the_relaxed_bare_face": "each element's outermost atom lies at a depth of 0.0 Å for S and 0.6 Å for Cd", "note": "The lattice lengths are the unstrained crystal's, and the bare levels the strained film's.", "hse06_gap_eV": 2.11, "r2scan_rvv10_gap_without_spin_orbit_coupling_eV": 1.5, "spin_orbit_coupling_included": true, "bare_ionisation_energy_eV": 6.68, "bare_electron_affinity_eV": 4.57}, "fit": "2 cells of CdS(110) on 1 of CoCr₂O₄(110), with [001] along [1-10], in 48.7 Å² and 142 atoms; the film is strained by +0.1% and +0.1% in the plane and −0.1% along its normal", "values": {"valence_offset_eV": -0.3, "conduction_offset_eV": -2.04, "work_of_separation_J_per_m2": 1.43, "shortest_distance_across_A": 2.25, "interface_dipole_eV": -0.28, "alignment": "staggered (type II), with the lower conduction edge in CdS and the higher valence edge in CoCr₂O₄"}, "standard_errors": {}, "definitions": {"valence_offset_eV": "The film's valence edge less the substrate's.", "conduction_offset_eV": "The film's conduction edge less the substrate's.", "work_of_separation_J_per_m2": "The energy to part the interface into two relaxed slabs, with the film still strained.", "shortest_distance_across_A": "The shortest distance between an atom of the substrate and one of the film.", "interface_dipole_eV": "How far joining raises the film's levels against the substrate's, from where a common vacuum level puts them."}, "search": ["the learned potential PET-MAD, with D3's dispersion, relaxed 32 placings, and has a work of separation of 1.12 J/m² for this one", "CoCr₂O₄ ends, before relaxing and in one cell of its face, in CrO₂, Co₂Cr₂O₄ at 1.6 Å, Cr₂O₄ at 3.1 Å (the cut goes through a plane of Cr₂O₄, and leaves it partly filled, with CrO₂)", "CdS ends, before relaxing and in one cell of its face, in CdS, CdS at 2.1 Å", "the potential has no spin, and was given Zn in place of Co and Ga in place of Cr"], "other_endings": [], "bonding": "shortest distance across 2.25 Å (Cd–O, the film's atom first); contacts within 1.17 times their covalent radii and 0.7 Å of both atoms' shortest: Cd–O 6.2 per nm² at 2.25–2.36 Å, S–Co 2.1 per nm² at 2.43 Å, S–Cr 6.2 per nm² at 2.46–2.60 Å, Cd–Cr 2.1 per nm² at 3.04 Å", "magnetism": ["bulk CoCr₂O₄ is ferrimagnetic, with 2.6 µB on Co (opposed) and 2.8 µB on Cr and 3.0 µB for each formula unit, which came lowest from 7 collinear starts in VASP's r²SCAN before it was relaxed, by 5 meV for each magnetic atom; longer and non-collinear orders weren't tried, and the real crystal's may differ", "in our DFT code's spheres, which differ from VASP's, its magnetic atoms nearest the interface have 2.2 µB on Cr, against 2.1 µB on Cr at the bare face; inside the slab they have 2.4 µB on Cr and 2.4 µB on Co", "with spins started as in the bulk, the joined cell has 42.0 µB, and its parts 42.0"], "moments_of_the_structures_atoms_bohr_magnetons": [-0.11, 2.1, 0.07, -2.38, -2.25, 2.28, 2.28, -0.05, -0.04, -0.05, -0.04, -0.06, -0.01, 2.32, 2.37, -0.01, -0.05, -2.37, -2.37, 2.38, 2.38, -0.04, -0.03, -0.04, -0.03, -0.03, -0.03, 2.41, 2.4, -0.03, -0.03, -2.38, -2.38, 2.41, 2.41, -0.03, -0.03, -0.03, -0.03, -0.03, -0.03, 2.41, 2.41, -0.03, -0.03, -2.38, -2.38, 2.41, 2.41, -0.03, -0.03, -0.03, -0.03, -0.03, -0.03, 2.41, 2.41, -0.03, -0.03, -2.38, -2.38, 2.41, 2.41, -0.03, -0.03, -0.03, -0.03, -0.03, -0.03, 2.4, 2.4, -0.04, -0.03, -2.38, -2.38, 2.39, 2.39, -0.04, -0.03, -0.04, -0.03, -0.05, -0.02, 2.37, 2.33, -0.02, -0.05, -2.3, -2.33, 2.32, 2.37, -0.05, -0.04, -0.06, -0.04, 0.03, 2.23, -0.06, 0.0, 0.0, 0.0, 0.0, 0.0, 0.0, 0.0, 0.0, 0.0, 0.0, 0.0, 0.0, 0.0, -0.0, -0.0, 0.0, 0.0, -0.0, -0.0, 0.01, 0.0, -0.04, 0.0, 0.0, 0.0, 0.0, 0.0, 0.0, 0.0, 0.0, 0.0, 0.0, 0.0, 0.0, 0.0, 0.0, 0.0, 0.0, 0.0, -0.0, 0.0, 0.0, 0.0, -0.02], "structure": {"cell_A": [[5.871, 0.0, 0.0], [0.0, 8.302, 0.0], [0.0, 0.0, 56.0]], "symbols": "O Cr O Co Co Cr Cr O O O O O O Cr Cr O O Co Co Cr Cr O O O O O O Cr Cr O O Co Co Cr Cr O O O O O O Cr Cr O O Co Co Cr Cr O O O O O O Cr Cr O O Co Co Cr Cr O O O O O O Cr Cr O O Co Co Cr Cr O O O O O O Cr Cr O O Co Co Cr Cr O O O O O Cr O Cd S Cd S Cd S Cd S Cd S Cd S Cd S Cd S Cd S Cd S Cd S Cd S Cd S Cd S Cd S Cd S Cd S Cd S Cd S Cd S Cd S Cd S", "substrate_atoms": 98, "positions_from_the_learned_potential_A": [[2.95, 0.71, 6.87], [2.94, 7.32, 7.3], [2.94, 5.43, 7.26], [2.94, 2.01, 8.27], [5.87, 8.1, 8.88], [1.6, 5.07, 8.66], [4.27, 5.06, 8.66], [4.33, 7.07, 8.63], [4.45, 3.24, 8.59], [1.55, 7.08, 8.63], [1.42, 3.24, 8.59], [2.93, 5.31, 10.03], [0.0, 5.11, 9.77], [0.0, 3.06, 9.85], [2.93, 7.27, 10.12], [2.94, 0.91, 10.15], [0.0, 1.13, 10.17], [5.87, 6.18, 11.48], [2.94, 4.06, 11.56], [4.39, 1.07, 11.51], [1.48, 1.07, 11.51], [1.31, 3.02, 11.49], [1.57, 7.36, 11.52], [4.56, 3.02, 11.49], [4.3, 7.36, 11.52], [0.0, 1.13, 12.84], [2.94, 0.95, 12.84], [2.94, 7.26, 12.97], [0.0, 3.11, 12.97], [0.0, 5.1, 13.1], [2.94, 5.28, 13.1], [2.94, 2.08, 14.44], [0.0, 0.0, 14.44], [1.47, 5.19, 14.44], [4.4, 5.19, 14.44], [4.27, 7.17, 14.44], [4.53, 3.2, 14.44], [1.6, 7.17, 14.44], [1.34, 3.2, 14.44], [2.94, 5.28, 15.78], [0.0, 5.1, 15.78], [0.0, 3.11, 15.9], [2.94, 7.26, 15.9], [2.94, 0.95, 16.03], [0.0, 1.13, 16.03], [0.0, 6.23, 17.37], [2.94, 4.15, 17.37], [4.4, 1.04, 17.37], [1.47, 1.04, 17.37], [1.34, 3.02, 17.37], [1.6, 7.36, 17.37], [4.53, 3.02, 17.37], [4.27, 7.36, 17.37], [0.0, 1.13, 18.71], [2.94, 0.95, 18.71], [2.94, 7.26, 18.84], [0.0, 3.11, 18.84], [0.0, 5.1, 18.97], [2.94, 5.28, 18.97], [2.94, 2.08, 20.31], [0.0, 0.0, 20.31], [1.47, 5.19, 20.31], [4.4, 5.19, 20.31], [4.27, 7.17, 20.31], [4.53, 3.2, 20.31], [1.6, 7.17, 20.31], [1.34, 3.2, 20.31], [2.94, 5.28, 21.65], [0.0, 5.1, 21.65], [0.0, 3.11, 21.78], [2.94, 7.26, 21.78], [2.94, 0.95, 21.9], [0.0, 1.13, 21.9], [0.0, 6.19, 23.28], [2.93, 4.1, 23.22], [4.41, 1.05, 23.24], [1.47, 1.05, 23.23], [1.32, 3.02, 23.25], [1.58, 7.35, 23.21], [4.56, 3.02, 23.29], [4.29, 7.35, 23.2], [0.01, 1.13, 24.61], [2.93, 0.91, 24.55], [2.94, 7.22, 24.6], [0.02, 3.09, 24.83], [0.02, 5.11, 24.97], [2.93, 5.28, 24.81], [2.87, 2.03, 26.16], [0.07, 0.02, 26.18], [1.56, 5.11, 26.25], [4.36, 5.17, 26.11], [4.36, 7.18, 26.03], [4.45, 3.25, 26.2], [1.61, 7.13, 26.09], [1.41, 3.24, 26.14], [3.11, 5.56, 27.56], [2.99, 7.46, 27.34], [3.12, 0.9, 27.76], [5.25, 7.23, 48.48], [0.53, 1.0, 49.13], [1.91, 0.99, 47.04], [3.36, 7.22, 46.87], [4.86, 7.21, 44.81], [0.45, 0.98, 44.9], [1.88, 0.97, 42.8], [3.34, 7.2, 42.8], [4.82, 7.2, 40.73], [0.41, 0.97, 40.73], [1.88, 0.97, 38.66], [3.34, 7.2, 38.66], [4.82, 7.2, 36.59], [0.41, 0.97, 36.59], [1.88, 0.97, 34.52], [3.34, 7.2, 34.52], [4.99, 7.27, 32.64], [0.56, 0.99, 32.35], [2.11, 1.04, 29.98], [3.14, 7.15, 30.79], [5.06, 6.76, 29.38], [0.2, 0.53, 28.46], [5.25, 3.07, 48.48], [0.53, 5.15, 49.13], [1.91, 5.15, 47.04], [3.36, 3.07, 46.87], [4.86, 3.06, 44.81], [0.45, 5.13, 44.9], [1.88, 5.12, 42.8], [3.34, 3.04, 42.8], [4.82, 3.04, 40.73], [0.41, 5.12, 40.73], [1.88, 5.12, 38.66], [3.34, 3.04, 38.66], [4.82, 3.04, 36.59], [0.41, 5.12, 36.59], [1.88, 5.12, 34.52], [3.34, 3.04, 34.52], [4.92, 2.99, 32.54], [0.43, 5.11, 32.43], [1.96, 4.98, 30.3], [3.47, 3.04, 30.45], [4.81, 2.68, 28.35], [0.31, 4.88, 28.38]], "relaxed_positions_A": [[2.95, 0.71, 6.87], [2.94, 7.32, 7.3], [2.94, 5.43, 7.26], [2.94, 2.01, 8.27], [5.87, 8.1, 8.88], [1.6, 5.07, 8.66], [4.27, 5.06, 8.66], [4.33, 7.07, 8.63], [4.45, 3.24, 8.59], [1.55, 7.08, 8.63], [1.42, 3.24, 8.59], [2.93, 5.31, 10.03], [0.0, 5.11, 9.77], [0.0, 3.06, 9.85], [2.93, 7.27, 10.12], [2.94, 0.91, 10.15], [0.0, 1.13, 10.17], [5.87, 6.18, 11.48], [2.94, 4.06, 11.56], [4.39, 1.07, 11.51], [1.48, 1.07, 11.51], [1.31, 3.02, 11.49], [1.57, 7.36, 11.52], [4.56, 3.02, 11.49], [4.3, 7.36, 11.52], [0.0, 1.13, 12.84], [2.94, 0.95, 12.84], [2.94, 7.26, 12.97], [0.0, 3.11, 12.97], [0.0, 5.1, 13.1], [2.94, 5.28, 13.1], [2.94, 2.08, 14.44], [0.0, 0.0, 14.44], [1.47, 5.19, 14.44], [4.4, 5.19, 14.44], [4.27, 7.17, 14.44], [4.53, 3.2, 14.44], [1.6, 7.17, 14.44], [1.34, 3.2, 14.44], [2.94, 5.28, 15.78], [0.0, 5.1, 15.78], [0.0, 3.11, 15.9], [2.94, 7.26, 15.9], [2.94, 0.95, 16.03], [0.0, 1.13, 16.03], [0.0, 6.23, 17.37], [2.94, 4.15, 17.37], [4.4, 1.04, 17.37], [1.47, 1.04, 17.37], [1.34, 3.02, 17.37], [1.6, 7.36, 17.37], [4.53, 3.02, 17.37], [4.27, 7.36, 17.37], [0.0, 1.13, 18.71], [2.94, 0.95, 18.71], [2.94, 7.26, 18.84], [0.0, 3.11, 18.84], [0.0, 5.1, 18.97], [2.94, 5.28, 18.97], [2.94, 2.08, 20.31], [0.0, 0.0, 20.31], [1.47, 5.19, 20.31], [4.4, 5.19, 20.31], [4.27, 7.17, 20.31], [4.53, 3.2, 20.31], [1.6, 7.17, 20.31], [1.34, 3.2, 20.31], [2.94, 5.28, 21.65], [0.0, 5.1, 21.65], [0.0, 3.11, 21.78], [2.94, 7.26, 21.78], [2.94, 0.95, 21.9], [0.0, 1.13, 21.9], [0.0, 6.19, 23.27], [2.93, 4.13, 23.25], [4.4, 1.05, 23.23], [1.46, 1.04, 23.23], [1.32, 3.02, 23.25], [1.59, 7.35, 23.22], [4.53, 3.02, 23.24], [4.29, 7.35, 23.23], [-0.01, 1.14, 24.59], [2.93, 0.92, 24.53], [2.94, 7.24, 24.65], [-0.02, 3.13, 24.78], [-0.03, 5.12, 24.92], [2.94, 5.28, 24.87], [2.85, 2.1, 26.1], [-0.03, -0.04, 26.1], [1.49, 5.14, 26.22], [4.34, 5.19, 26.23], [4.24, 7.19, 26.18], [4.44, 3.26, 26.13], [1.57, 7.17, 26.05], [1.37, 3.25, 26.09], [2.9, 5.51, 27.55], [2.78, 7.6, 27.45], [3.39, 1.01, 27.56], [5.26, 7.25, 48.41], [0.54, 1.03, 49.06], [1.92, 1.02, 46.97], [3.37, 7.25, 46.8], [4.87, 7.24, 44.74], [0.46, 1.01, 44.83], [1.89, 1.0, 42.73], [3.35, 7.23, 42.73], [4.82, 7.22, 40.66], [0.42, 1.0, 40.66], [1.89, 1.0, 38.59], [3.35, 7.23, 38.59], [4.82, 7.22, 36.52], [0.42, 1.0, 36.52], [1.89, 1.0, 34.45], [3.35, 7.23, 34.45], [4.98, 7.12, 32.55], [0.4, 1.0, 32.4], [2.02, 1.09, 30.45], [3.17, 7.12, 30.66], [5.13, 6.93, 29.26], [0.64, 0.43, 28.39], [5.26, 3.1, 48.41], [0.54, 5.18, 49.06], [1.92, 5.17, 46.97], [3.37, 3.1, 46.8], [4.87, 3.09, 44.74], [0.46, 5.16, 44.83], [1.89, 5.15, 42.73], [3.35, 3.07, 42.73], [4.82, 3.07, 40.66], [0.42, 5.15, 40.66], [1.89, 5.15, 38.59], [3.35, 3.07, 38.59], [4.82, 3.07, 36.52], [0.42, 5.15, 36.52], [1.89, 5.15, 34.45], [3.35, 3.07, 34.45], [4.91, 3.17, 32.46], [0.59, 5.12, 32.23], [2.15, 4.96, 29.73], [3.55, 3.0, 30.32], [4.95, 2.49, 28.2], [0.07, 4.88, 28.21]], "largest_force_eV_per_A": 0.077}, "notes_on_the_results": {"warnings": ["Alone, the slab of CoCr₂O₄ has states deep in its gap, as a face that isn't fully reconstructed does. Its bare levels, the dipole and the work may therefore be far from a real surface's, and so may the line-up where the crystals hardly bond."]}, "run_times": ["structure search with the learned potential PET-MAD and D3 (142 atoms): 492 s on 16 vCPUs (AMD EPYC).", "r²SCAN+rVV10 potentials and edges of a bulk crystal in our DFT code, 2 runs (2 to 14 atoms): 11 to 13 s each on 16 vCPUs (AMD EPYC, Intel Xeon).", "HSE06 band edges of a bulk crystal in our DFT code, 2 runs (2 to 14 atoms): 7 to 33 s each on 16 vCPUs (AMD EPYC, Intel Xeon).", "r²SCAN+rVV10 relaxation of a slab in our DFT code, 4 runs (44 to 142 atoms): 40 to 3,721 s each on 16 vCPUs (AMD EPYC, Intel Xeon).", "r²SCAN+rVV10 single point of a slab in our DFT code (142 atoms): 1,132 s on 60 vCPUs (Intel Xeon).", "r²SCAN+rVV10 single point of a slab in our DFT code, 2 runs (44 to 98 atoms): 32 to 505 s each on 16 vCPUs (AMD EPYC)."]}